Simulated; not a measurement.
{"material": "P6₃/mmc Hf₂S(0001) on Ia-3 Dy₂O₃(110)", "family": "metals on semiconductors and insulators", "design": {"substrate": "Dy2O3", "film": "Hf2S", "fit": 1}, "method": "One abrupt interface between two stoichiometric slabs in vacuum, at 0 K, with the film strained to the substrate. Indices are on the axes of each space group's standard setting. Each crystal was relaxed beforehand in r²SCAN+rVV10 in VASP. The learned potential PET-MAD ranked its faces and endings, and with D3 chose the arrangement, and but for magnetic metals and some other magnets set the film's thinning and inner displacements and each slab's far face, which DFT holds as they are. r²SCAN+rVV10 in our DFT code (PAW, 480 eV, dipole correction) relaxed up to 6 Å on each side of the interface, and the same atoms of each slab alone, for up to three pairs of endings. The values are those of the pair with the highest work of separation less the cost of its two cuts, which is the potential's less what the bare slabs gain in DFT. Band edges are those of the unstrained bulk crystals in HSE06, plus any spin–orbit shift from r²SCAN in VASP, lined up by the atoms' potentials in each slab's middle, and followed to the interface along any field there.", "check_against_measurements": {"summary": "The barriers were compared with published measurements on 249 pairs, whatever face was measured and with a pair's two barriers related by its measured gap, and were 0.45 eV off for electrons and 0.53 for holes (root mean square), with the largest misses on wide gaps. Their differences between two substrates under one metal beat predicting none, though for electrons only narrowly without the gaps of over 5 eV, but those between two metals on one substrate didn't: they were 0.44 eV off against 0.38, though 70% of those measured at 0.2 eV or more had the right sign. The works were compared with those of 62 pairs, mostly from liquid drops on ceramics or glass and then raised by 28% (the median by which the solid metals' calculated surface energies exceed their liquids' measured surface tensions), and were 0.76 J/m² too high on average, most of all on nitrides, SiC and diamond, and their differences were worse than predicting none (1.04 against 0.54 J/m²). The dipole is unchecked. Where two metals' barriers were calculated to differ by 0.65 eV or more, the measured difference was typically a third of that, so a ranking of metals is the calculation's, and may not hold in real contacts. The 25 electron barriers that were calculated at 0.6 eV or less, with 1.5 eV or more for holes, were 0.5 eV too low on average. About a fifth of the library was added after this comparison: most of its magnets, ordered alloys and semimetals, every crystal of over 24 atoms, and those with Pr, Nd or a noble gas. Eleven electron barriers with those metals, seven of them Cr's, were then 0.77 eV off, or 0.43 without Cr on BN, which was 2.2 eV too low. Three more were stopped unfinished.", "properties": {"electron barrier": {"bar": "missed, with an error in a change of substrate of 0.63 eV, against a bar of 0.40 and 1.31 for predicting no change", "least_change_taken_as_resolved": "0.65 eV"}, "hole barrier": {"bar": "missed, with an error in a change of substrate of 0.80 eV, against a bar of 0.40 and 1.71 for predicting no change", "least_change_taken_as_resolved": "0.8 eV"}}, "failed": {"a barrier's change between two metals on one substrate": "an error of 0.44 eV, against a bar of 0.40 and 0.38 for predicting no change", "work of separation": "an error in a change of 1.04 J/m², against a bar of 0.45 and 0.54 for predicting no change"}}, "known_limit": "Against measurements of liquid metals on crystals with a gap, this method's works of separation did worse than predicting no change. They are those of ideal, clean faces, and can be many times the measured ones, above all on diamond, SiC and nitrides. Where our DFT code holds a lanthanide's 4f shell in the core, it uses pslibrary's PAW files with an added f projector. That projector was set by agreement with VASP, so a repeat in VASP isn't wholly independent.", "warnings": ["The 4f electrons of Dy are held in the core, as for a trivalent atom, by pslibrary's PAW files with an added f projector that was set by agreement with VASP.", "Only those faces of Dy₂O₃ that have small cells were tried, so it may have one of lower energy.", "Nothing tests how far the two crystals would react in time, or whether this interface could be grown. Other faces, endings or oxygen contents can give very different values."], "caution": "Some of these results are doubtful; see the notes after them.", "substrate": {"formula": "Dy2O3", "space_group": "Ia-3", "lattice_lengths_A": [10.57, 10.57, 10.57], "face": "(110)", "cells_in_the_ending": 1, "outer_planes_before_relaxing": "DyO₃, Dy₃O₂ at 0.4 Å, O at 0.6 Å, Dy₃O₃ at 2.1 Å", "on_the_relaxed_bare_face": "each element's outermost atom lies at a depth of 0.0 Å for O and 0.2 Å for Dy", "hse06_gap_eV": 5.49, "r2scan_rvv10_gap_without_spin_orbit_coupling_eV": 4.43, "spin_orbit_coupling_included": true, "bare_ionisation_energy_eV": 6.06, "bare_electron_affinity_eV": 0.57}, "film": {"formula": "Hf2S", "space_group": "P6_3/mmc", "lattice_lengths_A": [3.366, 3.366, 11.71], "face": "(0001)", "cells_in_the_ending": 1, "outer_planes_before_relaxing": "Hf, Hf at 2.3 Å", "on_the_relaxed_bare_face": "each element's outermost atom lies at a depth of 0.0 Å for Hf and 4.1 Å for S", "note": "The lattice lengths are the unstrained crystal's, and the bare levels the strained film's.", "bare_work_function_eV": 4.46}, "fit": "16 cells of Hf₂S(0001) on 2 of Dy₂O₃(110), with [5-4-10] along [1-1-1], in 158.0 Å² and 296 atoms; the film is strained by +3.1% and −2.4% in the plane and −0.3% along its normal", "values": {"electron_barrier_eV": 0.78, "hole_barrier_eV": 4.72, "work_of_separation_J_per_m2": 1.78, "shortest_distance_across_A": 2.03, "interface_dipole_eV": 3.12}, "standard_errors": {"work_of_separation_J_per_m2": 0.04, "electron_barrier_eV": 0.05, "hole_barrier_eV": 0.05, "interface_dipole_eV": 0.05}, "definitions": {"electron_barrier_eV": "The substrate's conduction edge less the Fermi level.", "hole_barrier_eV": "The Fermi level less the substrate's valence edge.", "work_of_separation_J_per_m2": "The energy to part the interface into two relaxed slabs, with the film still strained.", "shortest_distance_across_A": "The shortest distance between an atom of the substrate and one of the film.", "interface_dipole_eV": "How far joining raises the film's levels against the substrate's, from where a common vacuum level puts them.", "standard_errors": "Rough allowances for tied endings, a field in a slab, charge in r²SCAN's bands or a semimetal's gap on the k-mesh. They aren't statistical, and leave out the method's own error."}, "search": ["the learned potential PET-MAD, with D3's dispersion, relaxed 64 placings of 4 pairs of endings, and has a work of separation of 1.86 J/m² for this one", "Dy₂O₃ ends, before relaxing and in one cell of its face, in DyO₃, Dy₃O₂ at 0.4 Å, O at 0.6 Å, Dy₃O₃ at 2.1 Å", "Hf₂S ends, before relaxing and in one cell of its face, in Hf, Hf at 2.3 Å", "the potential has no spin, and was given Y in place of Dy"], "other_endings": ["in the same DFT with Dy₂O₃ ending in Dy₃O₃, DyO₃ at 0.4 Å, DyO₃ at 1.9 Å, Dy₃O₂ at 2.2 Å, which ranks 0.07 J/m² behind: electron barrier 0.87 eV, hole barrier 4.62 eV, dipole +3.23 eV and work of separation 1.71 J/m², with a bare ionisation energy of 5.86 eV for Dy₂O₃ and Hf–O nearest across (its joined cell's furthest atom, of O, moved 1.20 Å; less sure, for the start of a reaction or of mixing and an unsettled relaxation)", "in the same DFT with Dy₂O₃ ending in Dy₃O₃, DyO₃ at 0.4 Å, DyO₃ at 1.9 Å, Dy₃O₂ at 2.2 Å and Hf₂S ending in S, Hf at 1.8 Å, which ranks 1.20 J/m² behind: electron barrier 4.50 eV, hole barrier 0.99 eV, dipole +1.12 eV and work of separation 0.57 J/m², with a bare ionisation energy of 5.86 eV for Dy₂O₃, a bare work function of 5.99 eV for Hf₂S and S–O nearest across (its joined cell's furthest atom, of O, moved 0.32 Å)", "another pair of endings ties with the first, in this ranking or in the potential's alone, so its values could have come first"], "bonding": "shortest distance across 2.03 Å (Hf–O, the film's atom first); contacts within 1.17 times their covalent radii and 0.7 Å of both atoms' shortest: Hf–O 8.9 per nm² at 2.03–2.52 Å, Hf–Dy 3.8 per nm² at 2.89–3.58 Å", "structure": {"cell_A": [[9.154, 0.0, 0.0], [3.051, 17.26, 0.0], [0.0, 0.0, 43.2]], "symbols": "Dy O O O Dy Dy O O O Dy O Dy O O Dy Dy O O Dy O Dy O O O Dy Dy O O O Dy O Dy O O Dy Dy O O Dy O Dy O O O Dy Dy O O O Dy O Dy O O Dy Dy O O Dy O Dy O O O Dy Dy O O O Dy O Dy O O Dy Dy O O Dy O Dy O O O Dy Dy O O O Dy O Dy O O Dy Dy O O Dy O Dy O O O Dy Dy O O O Dy O Dy O O Dy Dy O O Dy O Dy O O O Dy Dy O O O Dy O Dy O O Dy Dy O O Dy O Dy O O O Dy Dy O O O Dy O Dy O O Dy Dy O O Dy O Dy O O O Dy Dy O O O Dy O Dy O O Dy Dy O O Dy O Dy O O O Dy Dy O O O Dy O Dy O O Dy Dy O O Dy O S Hf Hf S Hf Hf S Hf Hf S Hf Hf S Hf Hf S Hf Hf S Hf Hf S Hf Hf S Hf Hf S Hf Hf S Hf Hf S Hf Hf S Hf Hf S Hf Hf S Hf Hf S Hf Hf S Hf Hf S Hf Hf S Hf Hf S Hf Hf S Hf Hf S Hf Hf S Hf Hf S Hf Hf S Hf Hf S Hf Hf S Hf Hf S Hf Hf S Hf Hf S Hf Hf S Hf Hf S Hf Hf", "substrate_atoms": 200, "positions_from_the_learned_potential_A": [[1.73, 5.12, 7.0], [5.41, 7.99, 6.97], [5.15, 0.82, 6.96], [3.92, 5.13, 7.04], [4.37, 2.92, 7.2], [7.4, 7.25, 7.22], [6.48, 3.27, 7.36], [2.04, 3.06, 7.29], [8.72, 5.51, 7.17], [7.3, 1.18, 7.38], [8.4, 8.54, 8.59], [4.39, 6.59, 8.59], [2.03, 6.39, 8.72], [8.66, 2.27, 8.87], [7.66, 4.28, 8.84], [7.6, 17.24, 8.91], [6.59, 6.32, 8.99], [4.01, 2.17, 9.23], [1.68, 2.01, 9.19], [6.78, 0.09, 9.24], [7.82, 7.39, 10.61], [6.59, 3.24, 10.66], [4.06, 5.6, 10.63], [8.68, 5.25, 10.74], [1.72, 5.67, 10.83], [7.81, 1.36, 10.82], [2.05, 3.47, 10.9], [9.99, 7.83, 10.98], [0.85, 0.79, 10.99], [4.39, 3.39, 11.06], [3.9, 8.62, 12.37], [7.43, 4.45, 12.45], [6.83, 6.71, 12.46], [3.78, 1.84, 12.6], [4.58, 6.47, 12.69], [1.53, 2.16, 12.69], [8.43, 2.48, 12.78], [2.32, 6.24, 12.92], [1.72, 8.49, 12.93], [5.25, 4.32, 13.01], [7.82, 0.94, 14.32], [2.2, 3.51, 14.39], [8.3, 5.11, 14.4], [1.0, 0.86, 14.48], [7.43, 7.27, 14.56], [4.38, 2.96, 14.56], [9.63, 7.7, 14.63], [5.11, 7.37, 14.71], [5.63, 1.09, 14.72], [1.33, 5.53, 14.8], [5.38, 4.23, 16.11], [1.33, 2.3, 16.18], [8.16, 2.11, 16.19], [2.58, 6.61, 16.34], [4.58, 0.0, 16.43], [7.63, 4.32, 16.43], [3.53, 2.02, 16.51], [7.1, 6.52, 16.66], [4.77, 6.33, 16.67], [9.88, 4.4, 16.75], [4.77, 3.1, 18.05], [9.63, 7.54, 18.13], [1.0, 1.26, 18.14], [5.63, 0.93, 18.22], [7.82, 1.36, 18.29], [1.72, 5.67, 18.29], [5.11, 7.77, 18.37], [6.95, 3.52, 18.45], [3.9, 5.12, 18.46], [7.43, 7.69, 18.53], [0.84, 4.31, 19.87], [4.4, 0.13, 19.89], [3.79, 2.36, 19.95], [6.82, 6.18, 20.14], [1.53, 2.18, 20.13], [4.58, 6.46, 20.11], [2.35, 6.82, 20.23], [8.43, 1.89, 20.39], [7.8, 4.18, 20.38], [2.2, 0.01, 20.59], [1.72, 5.26, 21.75], [5.17, 7.81, 22.01], [5.25, 0.76, 21.89], [4.08, 5.09, 21.86], [4.41, 2.91, 22.03], [7.42, 7.29, 22.1], [6.59, 3.36, 22.12], [2.15, 3.07, 22.15], [8.68, 5.43, 22.22], [7.47, 1.18, 22.25], [8.45, 8.74, 23.37], [4.35, 6.41, 23.55], [2.24, 6.76, 23.24], [8.81, 2.32, 23.45], [7.76, 4.22, 23.81], [7.56, 17.16, 23.78], [6.54, 6.24, 24.07], [4.0, 1.99, 24.2], [1.71, 1.99, 23.97], [6.85, 0.02, 24.21], [7.83, 13.75, 7.0], [11.52, 16.62, 6.97], [2.09, 9.45, 6.96], [10.02, 13.76, 7.04], [10.47, 11.55, 7.2], [4.35, 15.88, 7.22], [3.43, 11.9, 7.36], [8.14, 11.7, 7.29], [5.67, 14.14, 7.17], [4.25, 9.81, 7.38], [5.34, 17.17, 8.59], [10.49, 15.22, 8.59], [8.14, 15.02, 8.72], [5.61, 10.9, 8.87], [4.61, 12.91, 8.84], [10.65, 8.61, 8.91], [3.54, 14.95, 8.99], [10.12, 10.8, 9.23], [7.79, 10.64, 9.19], [3.73, 8.72, 9.24], [4.77, 16.02, 10.61], [3.54, 11.87, 10.66], [10.17, 14.23, 10.63], [5.63, 13.88, 10.74], [7.83, 14.3, 10.83], [4.76, 9.99, 10.82], [8.15, 12.1, 10.9], [6.94, 16.46, 10.98], [6.95, 9.42, 10.99], [10.49, 12.02, 11.06], [10.01, 17.25, 12.37], [4.38, 13.08, 12.45], [3.78, 15.34, 12.46], [9.88, 10.47, 12.6], [10.68, 15.1, 12.69], [7.63, 10.79, 12.69], [5.38, 11.11, 12.78], [8.43, 14.87, 12.92], [7.82, 17.12, 12.93], [11.35, 12.95, 13.01], [4.77, 9.57, 14.32], [8.3, 12.14, 14.39], [5.25, 13.74, 14.4], [7.1, 9.49, 14.48], [4.38, 15.9, 14.56], [10.48, 11.59, 14.56], [6.58, 16.33, 14.63], [11.21, 16.0, 14.71], [2.58, 9.72, 14.72], [7.43, 14.16, 14.8], [2.32, 12.86, 16.11], [7.43, 10.93, 16.18], [5.11, 10.74, 16.19], [8.68, 15.24, 16.34], [10.68, 8.63, 16.43], [4.58, 12.95, 16.43], [9.63, 10.65, 16.51], [4.05, 15.15, 16.66], [10.88, 14.96, 16.67], [6.83, 13.03, 16.75], [10.88, 11.73, 18.05], [6.58, 16.17, 18.13], [7.1, 9.89, 18.14], [2.58, 9.56, 18.22], [4.77, 9.99, 18.29], [7.82, 14.3, 18.29], [11.21, 16.4, 18.37], [3.9, 12.15, 18.45], [10.01, 13.75, 18.46], [4.38, 16.32, 18.53], [6.95, 12.96, 19.94], [10.48, 8.74, 19.92], [9.89, 11.04, 19.96], [3.77, 14.8, 20.13], [7.63, 10.77, 20.13], [10.66, 15.12, 20.14], [8.41, 15.41, 20.32], [5.37, 10.55, 20.46], [4.77, 12.83, 20.38], [8.28, 8.64, 20.48], [7.78, 13.9, 21.87], [11.38, 16.36, 21.98], [2.16, 9.56, 22.03], [10.09, 13.82, 21.95], [10.49, 11.66, 21.94], [4.38, 15.94, 22.06], [3.54, 12.04, 22.12], [8.23, 11.71, 22.21], [5.56, 14.06, 22.31], [4.35, 9.85, 22.25], [5.22, 16.99, 23.93], [10.44, 15.17, 23.69], [8.18, 15.05, 23.91], [5.45, 10.69, 23.97], [4.52, 12.89, 23.94], [10.53, 8.54, 23.88], [3.34, 14.89, 24.58], [9.61, 10.46, 25.27], [7.64, 10.63, 23.99], [3.36, 9.28, 25.12], [4.44, 6.31, 36.24], [6.37, 6.67, 34.71], [5.06, 8.11, 32.31], [4.31, 6.33, 30.56], [5.05, 8.08, 28.73], [6.46, 6.63, 26.1], [7.11, 8.47, 36.24], [9.04, 8.83, 34.71], [7.73, 10.26, 32.31], [6.94, 8.48, 30.54], [7.58, 10.31, 28.76], [8.8, 8.83, 26.57], [10.35, 7.39, 36.24], [3.13, 7.75, 34.71], [1.81, 9.19, 32.31], [10.18, 7.4, 30.58], [1.72, 9.15, 28.8], [3.11, 7.66, 26.57], [6.54, 11.71, 36.24], [8.47, 12.06, 34.71], [7.15, 13.5, 32.31], [6.39, 11.71, 30.56], [7.28, 13.53, 28.88], [8.71, 12.13, 26.59], [9.78, 10.63, 36.24], [2.56, 10.98, 34.71], [10.4, 12.42, 32.31], [9.62, 10.61, 30.55], [10.48, 12.37, 28.85], [2.33, 10.81, 26.33], [3.87, 9.55, 36.24], [5.8, 9.9, 34.71], [4.48, 11.34, 32.31], [3.73, 9.53, 30.51], [4.4, 11.29, 28.74], [5.36, 9.83, 26.09], [5.96, 14.94, 36.24], [7.89, 15.3, 34.71], [6.58, 16.74, 32.31], [5.89, 14.98, 30.51], [6.63, 16.77, 28.47], [7.87, 14.9, 26.04], [9.21, 13.86, 36.24], [11.14, 14.22, 34.71], [9.82, 15.66, 32.31], [9.16, 13.88, 30.56], [9.87, 15.58, 28.59], [11.53, 13.88, 26.45], [3.29, 12.79, 36.24], [5.22, 13.14, 34.71], [3.91, 14.58, 32.31], [3.22, 12.78, 30.55], [4.01, 14.6, 28.77], [5.59, 13.01, 26.73], [8.63, 17.1, 36.24], [7.51, 0.2, 34.71], [6.2, 1.63, 32.31], [8.51, 17.05, 30.44], [6.21, 1.63, 28.83], [7.17, 0.41, 26.18], [11.88, 16.02, 36.24], [4.65, 16.38, 34.71], [0.29, 0.55, 32.31], [11.76, 16.02, 30.47], [0.26, 0.52, 28.64], [4.68, 16.06, 25.84], [5.01, 3.08, 36.24], [6.94, 3.43, 34.71], [5.63, 4.87, 32.31], [4.9, 3.06, 30.57], [5.58, 4.89, 28.82], [7.14, 3.52, 26.79], [8.25, 2.0, 36.24], [1.03, 2.35, 34.71], [8.87, 3.79, 32.31], [8.14, 1.93, 30.55], [8.91, 3.84, 29.02], [0.96, 2.64, 26.74], [2.34, 0.92, 36.24], [4.27, 1.27, 34.71], [2.96, 2.71, 32.31], [2.23, 0.85, 30.46], [2.97, 2.74, 28.88], [4.43, 1.99, 26.26], [7.68, 5.23, 36.24], [9.61, 5.59, 34.71], [8.3, 7.03, 32.31], [7.5, 5.25, 30.61], [8.2, 7.0, 28.83], [9.61, 5.7, 26.56], [1.77, 4.16, 36.24], [3.7, 4.51, 34.71], [2.39, 5.95, 32.31], [1.67, 4.14, 30.64], [2.33, 5.94, 28.92], [3.5, 4.69, 26.58]], "relaxed_positions_A": [[1.73, 5.12, 7.0], [5.41, 7.99, 6.97], [5.15, 0.82, 6.96], [3.92, 5.13, 7.04], [4.37, 2.92, 7.2], [7.4, 7.25, 7.22], [6.48, 3.27, 7.36], [2.04, 3.06, 7.29], [8.72, 5.51, 7.17], [7.3, 1.18, 7.38], [8.4, 8.54, 8.59], [4.39, 6.59, 8.59], [2.03, 6.39, 8.72], [8.66, 2.27, 8.87], [7.66, 4.28, 8.84], [7.6, 17.24, 8.91], [6.59, 6.32, 8.99], [4.01, 2.17, 9.23], [1.68, 2.01, 9.19], [6.78, 0.09, 9.24], [7.82, 7.39, 10.61], [6.59, 3.24, 10.66], [4.06, 5.6, 10.63], [8.68, 5.25, 10.74], [1.72, 5.67, 10.83], [7.81, 1.36, 10.82], [2.05, 3.47, 10.9], [9.99, 7.83, 10.98], [0.85, 0.79, 10.99], [4.39, 3.39, 11.06], [3.9, 8.62, 12.37], [7.43, 4.45, 12.45], [6.83, 6.71, 12.46], [3.78, 1.84, 12.6], [4.58, 6.47, 12.69], [1.53, 2.16, 12.69], [8.43, 2.48, 12.78], [2.32, 6.24, 12.92], [1.72, 8.49, 12.93], [5.25, 4.32, 13.01], [7.82, 0.94, 14.32], [2.2, 3.51, 14.39], [8.3, 5.11, 14.4], [1.0, 0.86, 14.48], [7.43, 7.27, 14.56], [4.38, 2.96, 14.56], [9.63, 7.7, 14.63], [5.11, 7.37, 14.71], [5.63, 1.09, 14.72], [1.33, 5.53, 14.8], [5.38, 4.23, 16.11], [1.33, 2.3, 16.18], [8.16, 2.11, 16.19], [2.58, 6.61, 16.34], [4.58, 0.0, 16.43], [7.63, 4.32, 16.43], [3.53, 2.02, 16.51], [7.1, 6.52, 16.66], [4.77, 6.33, 16.67], [9.88, 4.4, 16.75], [4.77, 3.1, 18.05], [9.63, 7.54, 18.13], [1.0, 1.26, 18.14], [5.63, 0.93, 18.22], [7.82, 1.36, 18.29], [1.72, 5.67, 18.29], [5.11, 7.77, 18.37], [6.95, 3.52, 18.45], [3.9, 5.12, 18.46], [7.43, 7.69, 18.53], [0.87, 4.3, 19.85], [4.36, 0.14, 19.9], [3.79, 2.36, 19.93], [6.83, 6.18, 20.1], [1.52, 2.16, 20.18], [4.58, 6.46, 20.14], [2.34, 6.8, 20.21], [8.41, 1.88, 20.33], [7.83, 4.17, 20.39], [2.18, -0.02, 20.57], [1.75, 5.26, 21.78], [5.2, 7.8, 21.98], [5.21, 0.75, 21.87], [4.1, 5.08, 21.83], [4.42, 2.9, 22.08], [7.45, 7.29, 22.09], [6.58, 3.37, 22.05], [2.19, 3.05, 22.14], [8.71, 5.45, 22.16], [7.44, 1.19, 22.23], [8.56, 8.79, 23.19], [4.42, 6.37, 23.54], [2.34, 6.8, 23.21], [8.88, 2.4, 23.17], [7.8, 4.22, 23.77], [7.53, 17.13, 23.75], [6.64, 6.31, 24.01], [3.97, 1.96, 24.18], [1.67, 1.98, 23.93], [6.83, 0.06, 24.18], [7.83, 13.75, 7.0], [11.52, 16.62, 6.97], [2.09, 9.45, 6.96], [10.02, 13.76, 7.04], [10.47, 11.55, 7.2], [4.35, 15.88, 7.22], [3.43, 11.9, 7.36], [8.14, 11.7, 7.29], [5.67, 14.14, 7.17], [4.25, 9.81, 7.38], [5.34, 17.17, 8.59], [10.49, 15.22, 8.59], [8.14, 15.02, 8.72], [5.61, 10.9, 8.87], [4.61, 12.91, 8.84], [10.65, 8.61, 8.91], [3.54, 14.95, 8.99], [10.12, 10.8, 9.23], [7.79, 10.64, 9.19], [3.73, 8.72, 9.24], [4.77, 16.02, 10.61], [3.54, 11.87, 10.66], [10.17, 14.23, 10.63], [5.63, 13.88, 10.74], [7.83, 14.3, 10.83], [4.76, 9.99, 10.82], [8.15, 12.1, 10.9], [6.94, 16.46, 10.98], [6.95, 9.42, 10.99], [10.49, 12.02, 11.06], [10.01, 17.25, 12.37], [4.38, 13.08, 12.45], [3.78, 15.34, 12.46], [9.88, 10.47, 12.6], [10.68, 15.1, 12.69], [7.63, 10.79, 12.69], [5.38, 11.11, 12.78], [8.43, 14.87, 12.92], [7.82, 17.12, 12.93], [11.35, 12.95, 13.01], [4.77, 9.57, 14.32], [8.3, 12.14, 14.39], [5.25, 13.74, 14.4], [7.1, 9.49, 14.48], [4.38, 15.9, 14.56], [10.48, 11.59, 14.56], [6.58, 16.33, 14.63], [11.21, 16.0, 14.71], [2.58, 9.72, 14.72], [7.43, 14.16, 14.8], [2.32, 12.86, 16.11], [7.43, 10.93, 16.18], [5.11, 10.74, 16.19], [8.68, 15.24, 16.34], [10.68, 8.63, 16.43], [4.58, 12.95, 16.43], [9.63, 10.65, 16.51], [4.05, 15.15, 16.66], [10.88, 14.96, 16.67], [6.83, 13.03, 16.75], [10.88, 11.73, 18.05], [6.58, 16.17, 18.13], [7.1, 9.89, 18.14], [2.58, 9.56, 18.22], [4.77, 9.99, 18.29], [7.82, 14.3, 18.29], [11.21, 16.4, 18.37], [3.9, 12.15, 18.45], [10.01, 13.75, 18.46], [4.38, 16.32, 18.53], [6.97, 12.95, 19.89], [10.48, 8.76, 19.94], [9.91, 11.05, 19.95], [3.77, 14.8, 20.09], [7.66, 10.77, 20.15], [10.65, 15.13, 20.15], [8.4, 15.41, 20.28], [5.38, 10.54, 20.43], [4.79, 12.84, 20.37], [8.3, 8.64, 20.42], [7.8, 13.88, 21.87], [11.35, 16.38, 21.92], [2.2, 9.57, 21.96], [10.1, 13.83, 21.9], [10.52, 11.69, 21.98], [4.35, 15.91, 22.09], [3.57, 12.04, 22.06], [8.22, 11.7, 22.17], [5.58, 14.06, 22.22], [4.37, 9.85, 22.24], [5.22, 17.0, 23.86], [10.44, 15.19, 23.66], [8.19, 15.04, 23.84], [5.5, 10.71, 23.92], [4.55, 12.89, 23.87], [10.59, 8.58, 23.83], [3.42, 14.94, 24.36], [9.64, 10.41, 25.25], [7.68, 10.61, 23.97], [3.41, 9.32, 25.07], [4.46, 6.31, 36.17], [6.39, 6.67, 34.65], [5.08, 8.1, 32.24], [4.34, 6.33, 30.53], [5.08, 8.06, 28.71], [6.57, 6.64, 26.06], [7.13, 8.47, 36.17], [9.06, 8.82, 34.65], [7.75, 10.26, 32.24], [6.98, 8.48, 30.49], [7.59, 10.28, 28.69], [8.9, 8.8, 26.54], [10.37, 7.39, 36.17], [3.15, 7.74, 34.65], [1.84, 9.18, 32.24], [10.22, 7.39, 30.53], [1.77, 9.18, 28.77], [3.07, 7.69, 26.54], [6.56, 11.7, 36.17], [8.49, 12.06, 34.65], [7.18, 13.5, 32.24], [6.42, 11.69, 30.5], [7.28, 13.53, 28.81], [8.71, 12.1, 26.53], [9.8, 10.62, 36.17], [2.58, 10.98, 34.65], [10.42, 12.42, 32.24], [9.64, 10.62, 30.5], [10.5, 12.38, 28.79], [2.38, 10.84, 26.26], [3.89, 9.55, 36.17], [5.82, 9.9, 34.65], [4.51, 11.34, 32.24], [3.76, 9.52, 30.49], [4.43, 11.25, 28.71], [5.36, 9.77, 26.06], [5.99, 14.94, 36.17], [7.92, 15.3, 34.65], [6.61, 16.73, 32.24], [5.91, 15.0, 30.44], [6.63, 16.78, 28.42], [7.84, 14.86, 26.0], [9.23, 13.86, 36.17], [11.16, 14.22, 34.65], [9.85, 15.65, 32.24], [9.18, 13.9, 30.48], [9.88, 15.62, 28.51], [11.48, 13.9, 26.37], [3.32, 12.78, 36.17], [5.25, 13.14, 34.65], [3.94, 14.58, 32.24], [3.24, 12.78, 30.49], [4.04, 14.59, 28.7], [5.52, 12.97, 26.66], [8.66, 17.1, 36.17], [7.54, 0.19, 34.65], [6.23, 1.63, 32.24], [8.54, 17.05, 30.37], [6.26, 1.64, 28.76], [7.35, 0.46, 26.11], [11.9, 16.02, 36.17], [4.68, 16.37, 34.65], [0.31, 0.55, 32.24], [11.79, 16.01, 30.42], [0.3, 0.49, 28.63], [4.61, 16.05, 25.77], [5.04, 3.07, 36.17], [6.97, 3.43, 34.65], [5.65, 4.87, 32.24], [4.91, 3.05, 30.51], [5.63, 4.92, 28.82], [7.11, 3.6, 26.7], [8.28, 1.99, 36.17], [1.05, 2.35, 34.65], [8.9, 3.79, 32.24], [8.17, 1.93, 30.51], [8.91, 3.83, 28.95], [0.87, 2.56, 26.64], [2.37, 0.92, 36.17], [4.3, 1.27, 34.65], [2.98, 2.71, 32.24], [2.27, 0.86, 30.4], [3.0, 2.74, 28.76], [4.48, 1.88, 26.2], [7.7, 5.23, 36.17], [9.64, 5.59, 34.65], [8.32, 7.02, 32.24], [7.54, 5.25, 30.57], [8.24, 6.98, 28.8], [9.63, 5.6, 26.52], [1.79, 4.15, 36.17], [3.72, 4.51, 34.65], [2.41, 5.95, 32.24], [1.7, 4.13, 30.57], [2.37, 5.95, 28.85], [3.71, 4.7, 26.53]], "largest_force_eV_per_A": 0.051}, "notes_on_the_results": {"warnings": ["The slab of Dy₂O₃ carries a field, by which its levels are put 0.22 eV lower at the interface than in its middle. The values are less sure for that.", "The joined cell has rearranged, moving an atom of O in Dy₂O₃ by 1.3 Å, and another search could end elsewhere.", "The crystals have begun to react or mix, and the values include that. These atoms have lost at least half of their shortest bonds to their own crystal, and are bonded to the other: 1 O of Dy₂O₃ (from Dy to Hf)."]}, "run_times": ["structure search with the learned potential PET-MAD and D3 (296 atoms): 1,084 s on 16 vCPUs (AMD EPYC).", "r²SCAN+rVV10 potentials and edges of a bulk crystal in our DFT code (40 atoms): 9 s on 16 vCPUs (AMD EPYC).", "HSE06 band edges of a bulk crystal in our DFT code (40 atoms): 116 s on 60 vCPUs (AMD EPYC).", "r²SCAN+rVV10 relaxation of a slab in our DFT code, 2 runs (296 atoms): 1,304 to 2,443 s each on 60 vCPUs (Intel Xeon).", "r²SCAN+rVV10 single point of a slab in our DFT code, 3 runs (296 atoms): 939 to 1,058 s each on 60 vCPUs (AMD EPYC, Intel Xeon).", "r²SCAN+rVV10 relaxation of a slab in our DFT code, 7 runs (96 to 296 atoms): 56 to 4,737 s each on 16 vCPUs (AMD EPYC, Intel Xeon).", "r²SCAN+rVV10 single point of a slab in our DFT code, 4 runs (96 to 200 atoms): 44 to 361 s each on 16 vCPUs (AMD EPYC).", "r²SCAN+rVV10 relaxation of a slab in our DFT code, with no result as it stopped with an error, 4 runs: 660 to 1,361 s each on 16 vCPUs (AMD EPYC)."]}